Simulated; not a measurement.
{"material": "R-3m Th₃N₄(01-15) on Pnma Bi₂S₃(100)", "family": "junctions of semiconductors and insulators", "design": {"substrate": "Bi2S3", "film": "Th3N4", "fit": 1}, "method": "One abrupt interface between two stoichiometric slabs in vacuum, at 0 K, with the film strained to the substrate. Indices are on the axes of each space group's standard setting. Each crystal was relaxed beforehand in r²SCAN+rVV10 in VASP. The learned potential PET-MAD ranked its faces and endings, and with D3 chose the arrangement, and but for magnetic metals and some other magnets set the film's thinning and inner displacements and each slab's far face, which DFT holds as they are. r²SCAN+rVV10 in our DFT code (PAW, 480 eV, dipole correction) relaxed up to 6 Å on each side of the interface, and the same atoms of each slab alone, for up to three pairs of endings. The values are those of the pair with the highest work of separation less the cost of its two cuts, which is the potential's less what the bare slabs gain in DFT. Band edges are those of the unstrained bulk crystals in HSE06, plus any spin–orbit shift, lined up by the atoms' potentials in each slab's middle, and followed to the interface along any field there. The spin–orbit shifts of Bi₂S₃ are HSE06's own, on that build. They're how far the whole zone's edges move, against the mean potential, when the coupling is turned on. The spin–orbit shifts of Th₃N₄ are from r²SCAN in VASP.", "check_against_measurements": {"summary": "The valence offsets were compared with published measurements on 103 pairs, whatever face was measured, and the conduction offsets on 40, many of them derived from measured gaps. They were 0.91 and 0.93 eV off (root mean square). Half of the valence offsets were within 0.38 eV, but 19 missed by over 1 eV, and the worst by 3.9 eV. Sorted afterwards, those with a face that is said to be made neutral by a partly filled plane, or with a warning of a field, did no better than predicting no change, and those with a gap of over 6 eV were about 1.2 eV off. The work and the dipole are unchecked. About a fifth of the library was added after this comparison: most of its magnets, ordered alloys and semimetals, every crystal of over 24 atoms, and those with Pr, Nd or a noble gas.", "properties": {"valence offset": {"bar": "missed, with a mean error in a change of 0.92 eV, against a bar of 0.35 and 1.76 for predicting no change", "least_change_taken_as_resolved": "0.95 eV"}, "conduction offset": {"bar": "missed, with a mean error in a change of 0.70 eV, against a bar of 0.35 and 1.42 for predicting no change", "least_change_taken_as_resolved": "0.95 eV"}}}, "known_limit": "Our DFT code often warns that a k-mesh, which is shifted off Γ, lacks the crystal's symmetry. For 107 bulk crystals with that warning, the HSE06 gaps were within 0.1 eV of VASP's. Its effect on the slabs is untested.", "warnings": ["Nothing tests how far the two crystals would react in time, or whether this interface could be grown. Other faces, endings or oxygen contents can give very different values."], "caution": "Some of these results are doubtful; see the notes after them.", "substrate": {"formula": "Bi2S3", "space_group": "Pnma", "lattice_lengths_A": [11.379, 3.986, 11.102], "face": "(100)", "cells_in_the_ending": 1, "outer_planes_before_relaxing": "S, Bi at 0.6 Å, S at 1.0 Å, S at 1.9 Å", "on_the_relaxed_bare_face": "each element's outermost atom lies at a depth of 0.0 Å for S and 0.8 Å for Bi", "hse06_gap_eV": 1.47, "r2scan_rvv10_gap_without_spin_orbit_coupling_eV": 1.64, "spin_orbit_coupling_included": true, "bare_ionisation_energy_eV": 6.13, "bare_electron_affinity_eV": 4.66}, "film": {"formula": "Th3N4", "space_group": "R-3m", "lattice_lengths_A": [3.872, 3.872, 27.299], "face": "(01-15)", "cells_in_the_ending": 1, "outer_planes_before_relaxing": "N, ThN at 0.6 Å, Th at 1.0 Å, ThN at 1.3 Å", "on_the_relaxed_bare_face": "each element's outermost atom lies at a depth of 0.0 Å for N and 0.5 Å for Th", "note": "The lattice lengths are the unstrained crystal's, and the bare levels the strained film's.", "hse06_gap_eV": 2.23, "r2scan_rvv10_gap_without_spin_orbit_coupling_eV": 1.74, "spin_orbit_coupling_included": true, "bare_ionisation_energy_eV": 3.8, "bare_electron_affinity_eV": 1.56}, "fit": "2 cells of Th₃N₄(01-15) on 2 of Bi₂S₃(100), with [2-1-10] along [010], in 88.5 Å² and 178 atoms; the film is strained by +4.0% and +2.9% in the plane and −4.5% along its normal", "values": {"valence_offset_eV": 1.45, "conduction_offset_eV": 2.22, "work_of_separation_J_per_m2": 0.95, "shortest_distance_across_A": 2.16, "interface_dipole_eV": -0.88, "alignment": "staggered (type II), with the lower conduction edge in Bi₂S₃ and the higher valence edge in Th₃N₄"}, "standard_errors": {}, "definitions": {"valence_offset_eV": "The film's valence edge less the substrate's.", "conduction_offset_eV": "The film's conduction edge less the substrate's.", "work_of_separation_J_per_m2": "The energy to part the interface into two relaxed slabs, with the film still strained.", "shortest_distance_across_A": "The shortest distance between an atom of the substrate and one of the film.", "interface_dipole_eV": "How far joining raises the film's levels against the substrate's, from where a common vacuum level puts them."}, "search": ["the learned potential PET-MAD, with D3's dispersion, relaxed 32 placings, and has a work of separation of 0.92 J/m² for this one", "Bi₂S₃ ends, before relaxing and in one cell of its face, in S, Bi at 0.6 Å, S at 1.0 Å, S at 1.9 Å", "Th₃N₄ ends, before relaxing and in one cell of its face, in N, ThN at 0.6 Å, Th at 1.0 Å, ThN at 1.3 Å"], "other_endings": [], "bonding": "shortest distance across 2.16 Å (N–Bi, the film's atom first); contacts within 1.17 times their covalent radii and 0.7 Å of both atoms' shortest: N–Bi 2.3 per nm² at 2.16–2.21 Å, Th–S 6.8 per nm² at 3.04–3.39 Å", "structure": {"cell_A": [[3.986, 0.0, 0.0], [0.0, 22.203, 0.0], [0.0, 0.0, 56.0]], "symbols": "S Bi S S Bi Bi S S Bi S S Bi S S Bi Bi S S Bi S S Bi S S Bi Bi S S Bi S S Bi S S Bi Bi S S Bi S S Bi S S Bi Bi S S Bi S S Bi S S Bi Bi S S Bi S S Bi S S Bi Bi S S Bi S S Bi S S Bi Bi S S Bi S N N Th Th Th N N N N Th Th Th N N N N Th Th Th N N N N Th Th Th N N N N Th Th Th N N N N Th Th Th N N N N Th Th Th N N N N Th Th Th N N N N Th Th Th N N N N Th Th Th N N N N Th Th Th N N N N Th Th Th N N N N Th Th Th N N N N Th Th Th N N", "substrate_atoms": 80, "positions_from_the_learned_potential_A": [[0.99, 2.11, 7.16], [2.98, 0.49, 7.91], [2.98, 5.05, 8.11], [0.99, 9.66, 9.13], [0.99, 3.84, 9.33], [2.98, 7.55, 9.9], [2.98, 1.47, 10.26], [0.99, 6.19, 11.08], [0.99, 10.81, 11.49], [2.98, 9.01, 12.13], [1.0, 3.41, 12.95], [2.99, 5.19, 13.56], [2.99, 0.63, 14.0], [1.0, 6.98, 14.83], [1.0, 1.94, 15.22], [2.99, 9.17, 15.55], [2.99, 4.12, 15.94], [1.0, 10.47, 16.77], [1.0, 5.91, 17.21], [2.99, 7.69, 17.82], [1.0, 2.14, 18.64], [2.99, 0.36, 19.25], [2.99, 4.92, 19.69], [1.0, 9.67, 20.52], [1.0, 3.62, 20.91], [2.99, 7.49, 21.24], [2.99, 1.43, 21.63], [1.0, 6.18, 22.46], [1.0, 10.74, 22.9], [2.99, 8.96, 23.51], [1.44, 3.55, 24.49], [3.68, 5.48, 25.0], [3.28, 0.56, 25.57], [1.37, 7.33, 26.12], [1.29, 2.0, 26.62], [3.3, 9.36, 27.23], [3.46, 4.1, 27.58], [1.33, 10.66, 28.57], [1.62, 5.89, 28.54], [3.44, 7.7, 29.47], [0.99, 13.21, 7.16], [2.98, 11.59, 7.91], [2.98, 16.15, 8.11], [0.99, 20.76, 9.13], [0.99, 14.94, 9.33], [2.98, 18.65, 9.9], [2.98, 12.57, 10.26], [0.99, 17.29, 11.08], [0.99, 21.91, 11.49], [2.98, 20.11, 12.13], [1.0, 14.51, 12.95], [2.99, 16.29, 13.56], [2.99, 11.73, 14.0], [1.0, 18.08, 14.83], [1.0, 13.04, 15.22], [2.99, 20.27, 15.55], [2.99, 15.22, 15.94], [1.0, 21.57, 16.77], [1.0, 17.01, 17.21], [2.99, 18.8, 17.82], [1.0, 13.25, 18.64], [2.99, 11.46, 19.25], [2.99, 16.02, 19.69], [1.0, 20.78, 20.52], [1.0, 14.72, 20.91], [2.99, 18.59, 21.24], [2.99, 12.53, 21.63], [1.0, 17.28, 22.46], [1.0, 21.84, 22.9], [2.99, 20.06, 23.51], [0.78, 15.18, 25.15], [2.55, 17.11, 24.84], [3.0, 11.74, 25.49], [0.86, 18.63, 26.23], [1.05, 13.01, 26.81], [2.87, 20.43, 27.49], [2.82, 14.5, 28.41], [0.89, 21.79, 28.74], [0.7, 16.57, 28.5], [2.82, 18.47, 29.41], [0.18, 17.32, 48.84], [0.22, 21.31, 47.82], [2.17, 18.29, 48.38], [0.12, 11.47, 47.79], [0.15, 15.36, 47.57], [2.72, 13.36, 47.5], [2.2, 16.42, 47.03], [2.18, 19.15, 46.25], [0.26, 11.57, 45.53], [0.17, 20.25, 45.71], [2.25, 13.24, 45.23], [2.18, 17.18, 44.84], [0.26, 14.86, 45.01], [0.19, 18.2, 44.31], [0.24, 20.98, 43.5], [2.23, 13.34, 42.83], [2.24, 22.07, 42.97], [0.24, 14.97, 42.57], [0.24, 18.99, 42.15], [2.24, 16.61, 42.29], [2.24, 20.08, 41.62], [0.24, 11.7, 40.77], [0.24, 15.17, 40.11], [2.24, 12.79, 40.24], [2.23, 16.79, 39.84], [2.24, 20.82, 39.42], [0.24, 18.43, 39.56], [0.24, 21.9, 38.89], [2.23, 13.53, 38.04], [2.23, 16.99, 37.38], [0.24, 14.61, 37.52], [0.24, 18.62, 37.11], [2.24, 11.54, 36.69], [2.24, 20.25, 36.84], [0.24, 12.63, 36.16], [0.28, 15.4, 35.36], [0.56, 18.6, 34.71], [2.28, 16.47, 34.78], [2.15, 20.4, 34.43], [0.29, 13.32, 33.98], [0.3, 22.0, 34.21], [2.27, 14.41, 33.47], [2.61, 17.13, 32.54], [1.74, 20.3, 32.18], [0.66, 18.21, 31.89], [2.09, 11.02, 31.75], [2.64, 15.09, 31.31], [0.22, 12.33, 31.84], [0.67, 16.07, 30.7], [2.17, 6.22, 48.84], [2.22, 10.21, 47.82], [0.18, 7.19, 48.38], [2.11, 0.36, 47.79], [2.15, 4.25, 47.57], [0.73, 2.26, 47.5], [0.2, 5.31, 47.03], [0.18, 8.05, 46.25], [2.26, 0.47, 45.53], [2.17, 9.15, 45.71], [0.25, 2.14, 45.23], [0.19, 6.08, 44.84], [2.25, 3.75, 45.01], [2.18, 7.1, 44.31], [2.23, 9.88, 43.5], [0.24, 2.24, 42.83], [0.24, 10.97, 42.97], [2.23, 3.87, 42.57], [2.24, 7.89, 42.15], [0.24, 5.5, 42.29], [0.24, 8.98, 41.62], [2.23, 0.6, 40.77], [2.23, 4.07, 40.11], [0.24, 1.69, 40.24], [0.24, 5.69, 39.84], [0.24, 9.72, 39.42], [2.24, 7.33, 39.56], [2.24, 10.8, 38.89], [0.24, 2.43, 38.04], [0.24, 5.89, 37.38], [2.24, 3.51, 37.52], [2.23, 7.52, 37.11], [0.24, 0.44, 36.69], [0.24, 9.15, 36.84], [2.24, 1.53, 36.16], [2.17, 4.29, 35.35], [1.94, 7.49, 34.68], [0.18, 5.35, 34.79], [0.31, 9.32, 34.43], [2.15, 2.22, 33.98], [2.2, 10.89, 34.2], [0.17, 3.31, 33.43], [3.88, 6.0, 32.54], [0.75, 9.18, 32.21], [1.86, 7.1, 31.99], [0.36, 22.13, 31.76], [3.85, 4.01, 31.29], [2.23, 1.27, 31.83], [1.83, 4.98, 30.7]], "relaxed_positions_A": [[0.99, 2.11, 7.16], [2.98, 0.49, 7.91], [2.98, 5.05, 8.11], [0.99, 9.66, 9.13], [0.99, 3.84, 9.33], [2.98, 7.55, 9.9], [2.98, 1.47, 10.26], [0.99, 6.19, 11.08], [0.99, 10.81, 11.49], [2.98, 9.01, 12.13], [1.0, 3.41, 12.95], [2.99, 5.19, 13.56], [2.99, 0.63, 14.0], [1.0, 6.98, 14.83], [1.0, 1.94, 15.22], [2.99, 9.17, 15.55], [2.99, 4.12, 15.94], [1.0, 10.47, 16.77], [1.0, 5.91, 17.21], [2.99, 7.69, 17.82], [1.0, 2.14, 18.64], [2.99, 0.36, 19.25], [2.99, 4.92, 19.69], [1.0, 9.67, 20.52], [1.0, 3.62, 20.91], [2.99, 7.49, 21.24], [2.99, 1.43, 21.63], [1.0, 6.18, 22.46], [1.0, 10.74, 22.9], [2.99, 8.96, 23.51], [1.34, 3.56, 24.43], [3.55, 5.5, 25.13], [3.27, 0.5, 25.49], [1.32, 7.29, 26.12], [1.28, 1.98, 26.49], [3.26, 9.29, 27.36], [3.42, 4.08, 27.47], [1.28, 10.61, 28.63], [1.6, 5.8, 28.69], [3.41, 7.63, 29.51], [0.99, 13.21, 7.16], [2.98, 11.59, 7.91], [2.98, 16.15, 8.11], [0.99, 20.76, 9.13], [0.99, 14.94, 9.33], [2.98, 18.65, 9.9], [2.98, 12.57, 10.26], [0.99, 17.29, 11.08], [0.99, 21.91, 11.49], [2.98, 20.11, 12.13], [1.0, 14.51, 12.95], [2.99, 16.29, 13.56], [2.99, 11.73, 14.0], [1.0, 18.08, 14.83], [1.0, 13.04, 15.22], [2.99, 20.27, 15.55], [2.99, 15.22, 15.94], [1.0, 21.57, 16.77], [1.0, 17.01, 17.21], [2.99, 18.8, 17.82], [1.0, 13.25, 18.64], [2.99, 11.46, 19.25], [2.99, 16.02, 19.69], [1.0, 20.78, 20.52], [1.0, 14.72, 20.91], [2.99, 18.59, 21.24], [2.99, 12.53, 21.63], [1.0, 17.28, 22.46], [1.0, 21.84, 22.9], [2.99, 20.06, 23.51], [0.74, 15.02, 24.99], [2.48, 16.99, 24.86], [2.9, 11.67, 25.48], [0.82, 18.48, 26.22], [0.97, 12.98, 26.79], [2.78, 20.31, 27.59], [2.73, 14.47, 28.4], [0.82, 21.68, 28.76], [0.62, 16.5, 28.64], [2.74, 18.42, 29.48], [0.16, 17.17, 48.99], [0.21, 21.16, 47.97], [2.15, 18.14, 48.52], [0.1, 11.31, 47.94], [0.14, 15.2, 47.71], [2.7, 13.21, 47.64], [2.18, 16.26, 47.17], [2.16, 19.0, 46.39], [0.25, 11.42, 45.67], [0.16, 20.1, 45.85], [2.23, 13.09, 45.37], [2.17, 17.03, 44.98], [0.24, 14.7, 45.15], [0.17, 18.05, 44.45], [0.22, 20.83, 43.64], [2.21, 13.19, 42.97], [2.22, 21.92, 43.11], [0.22, 14.82, 42.71], [0.23, 18.84, 42.29], [2.22, 16.45, 42.43], [2.22, 19.93, 41.76], [0.22, 11.55, 40.91], [0.22, 15.02, 40.25], [2.22, 12.64, 40.38], [2.21, 16.64, 39.98], [2.22, 20.67, 39.56], [0.22, 18.28, 39.7], [0.23, 21.75, 39.03], [2.22, 13.38, 38.18], [2.21, 16.84, 37.52], [0.22, 14.46, 37.66], [0.22, 18.47, 37.26], [2.22, 11.39, 36.83], [2.22, 20.1, 36.98], [0.23, 12.48, 36.3], [0.24, 15.29, 35.46], [0.41, 18.58, 34.73], [2.24, 16.32, 34.87], [2.2, 20.28, 34.52], [0.23, 13.16, 34.11], [0.29, 21.99, 34.23], [2.22, 14.28, 33.52], [2.5, 17.02, 32.6], [1.78, 20.21, 32.27], [0.55, 18.15, 32.05], [2.05, 10.94, 31.81], [2.55, 14.96, 31.39], [0.16, 12.27, 31.86], [0.57, 15.99, 30.74], [2.15, 6.06, 48.99], [2.2, 10.05, 47.97], [0.16, 7.04, 48.52], [2.09, 0.21, 47.94], [2.13, 4.1, 47.71], [0.71, 2.11, 47.64], [0.19, 5.16, 47.17], [0.16, 7.9, 46.39], [2.24, 0.32, 45.67], [2.15, 9.0, 45.85], [0.24, 1.98, 45.37], [0.17, 5.92, 44.98], [2.23, 3.6, 45.15], [2.17, 6.95, 44.45], [2.22, 9.73, 43.64], [0.22, 2.09, 42.97], [0.22, 10.81, 43.11], [2.21, 3.72, 42.71], [2.22, 7.74, 42.29], [0.22, 5.35, 42.43], [0.23, 8.83, 41.76], [2.22, 0.45, 40.91], [2.21, 3.92, 40.25], [0.22, 1.54, 40.38], [0.22, 5.54, 39.98], [0.23, 9.56, 39.56], [2.22, 7.18, 39.7], [2.22, 10.65, 39.03], [0.22, 2.27, 38.18], [0.22, 5.74, 37.52], [2.22, 3.36, 37.66], [2.21, 7.36, 37.26], [0.23, 0.29, 36.83], [0.22, 9.0, 36.98], [2.22, 1.37, 36.3], [2.19, 4.18, 35.46], [2.02, 7.45, 34.71], [0.18, 5.21, 34.87], [0.24, 9.21, 34.53], [2.19, 2.06, 34.11], [2.16, 10.86, 34.23], [0.2, 3.19, 33.5], [3.91, 5.88, 32.58], [0.67, 9.07, 32.29], [1.91, 7.04, 32.13], [0.39, 22.06, 31.82], [3.86, 3.85, 31.39], [2.28, 1.24, 31.83], [1.85, 4.85, 30.67]], "largest_force_eV_per_A": 0.059}, "notes_on_the_results": {"warnings": ["The joined cell has rearranged, moving an atom of S in Bi₂S₃ by 1.3 Å, and another search could end elsewhere.", "The comparison with measurements had no search of the whole zone, and took every spin–orbit shift from r²SCAN, so it doesn't test how the edges of Bi₂S₃ are found here."]}, "run_times": ["structure search with the learned potential PET-MAD and D3 (178 atoms): 364 s on 16 vCPUs (AMD EPYC).", "r²SCAN+rVV10 potentials and edges of a bulk crystal in our DFT code, 2 runs (7 to 20 atoms): 6 to 10 s each on 16 vCPUs (AMD EPYC, Intel Xeon).", "HSE06 band edges of a bulk crystal in our DFT code (20 atoms): 10 s on 60 vCPUs (AMD EPYC).", "HSE06 band edges of a bulk crystal in our DFT code (7 atoms): 7 s on 16 vCPUs (AMD EPYC).", "r²SCAN+rVV10 relaxation of a slab in our DFT code, 3 runs (80 to 178 atoms): 111 to 3,365 s each on 16 vCPUs (Intel Xeon).", "r²SCAN+rVV10 single point of a slab in our DFT code (178 atoms): 287 s on 60 vCPUs (Intel Xeon).", "r²SCAN+rVV10 single point of a slab in our DFT code, 2 runs (80 to 98 atoms): 98 to 183 s each on 16 vCPUs (Intel Xeon).", "HSE06 band edges of Bi₂S₃, at listed points and over the zone, in our DFT code (20 atoms): 26 s on 16 vCPUs (AMD EPYC).", "HSE06 band edges of Bi₂S₃ over the zone, without and with spin–orbit coupling, each started from r²SCAN, in our DFT code (20 atoms): 191 s on 16 vCPUs (Intel Xeon).", "HSE06 band edges of Th₃N₄, at listed points and over the zone, in our DFT code (7 atoms): 20 s on 16 vCPUs (AMD EPYC)."]}